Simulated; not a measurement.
{"title": "Electromigration barriers: the Ti vacancy in Al3Ti", "crystal": {"formula": "Al3Ti", "structure": "D022", "space group": "I4/mmm (139)", "r²SCAN conventional cell's edges in Å, and its angles": [3.825, 3.825, 8.561, 90.0, 90.0, 90.0]}, "method": "Plane-wave PAW DFT in our DFT code, in a periodic cell of 108 sites, at the perfect crystal's lattice at 0 K, with no spin–orbit coupling or zero-point energy. The learned potential PET-MAD proposed the starting structures, and gives none of the values. Structures and vibrations are r²SCAN's, without spin, with 0.25 eV of Gaussian smearing and k-points about 0.24 Å⁻¹ apart. Energies are single points on an interpolated mesh that is three times as fine, extrapolated from 0.15 eV of smearing to none, each with a search for lower electronic and magnetic states at 0.39 Å⁻¹. PBEsol and RPBE take those structures, scaled to their own volumes of the crystal. The smooth cutoff's middle is 360 eV in r²SCAN and 360 eV in the others. Each energy is corrected to zero pressure, by r²SCAN's stress and bulk modulus.", "lab_check": "This method missed its lab check. The main method differed from the measured values of 12 energies of vacancies' formation and migration by 12% on average; 5 elements' activation energies of self-diffusion by 3% on average; 5 elements' diffusion coefficients at high temperatures by a factor of 6.9 on average (all too low); 7 tracers' activation energies in compounds by 27% on average (5 too high); and 4 tracers' diffusion coefficients in compounds by a factor of 110 on average (all too low). Those are in Al, Co, Cu, Mo, MoSi2, Ni2Si, Ni3Al, NiAl, TiAl and W, and we found no firm value for Ru, Rh or Ir. Only the compounds' tracers were outside our limits. Compounds were taken as exactly stoichiometric, though a slight excess of one element can move their energies by more than these misses.", "our_tests": "In r²SCAN, in five or six crystals of high symmetry, cells of over twice the size moved 24 single defects' formation energies by 2% on average (0.13 eV at most), and 10 vacancies' barriers by 2% (0.08 eV). One of those cells' 9 searches for an interstitial missed its lowest form, by 0.2 eV. Denser k-points moved such energies by under 1% on average, and prefactors by up to threefold. A second search, on another potential, repeated 20 of 20 defects' barriers, and VASP's single points differed on 13 by under 1% on average (0.04 eV at most). A search can still miss a lower form or route. ", "about": "As this defect travels it carries 1 Ti atom the other way. A migration barrier is the highest saddle of the lowest route found on which the defect advances without end, over the lowest form that has the same atoms, which needn't lie on that route. How much it carries depends on its number too, so the activation energy adds its formation energy, with atoms taken from or given to the bulk. That is an effective energy at 300 °C, with the chemical potentials that the bulk's single defects set at the exact composition. Rates are from classical harmonic transition-state theory, with the forms in equilibrium with each other, and are poor for barriers under about 0.15 eV. All methods use r²SCAN's vibrations of all the free atoms, in which any mode under 1.0 THz counts as that, but for a saddle's unstable one. Diffusion is that of a walk on the listed hops. A hop with no prefactor of its own takes that of r²SCAN's limiting one, and a form with no vibrations of its own takes the entropy of r²SCAN's lowest. The walk's count of parallel paths can be threefold off. The temperatures stand for a working chip, an accelerated test and the hottest step in making its wiring, at zero pressure. The current's force isn't calculated here. Lengths are in Å, volumes in Å³, charges in e and moments in μB. Bader charges are rough, and are left out where the program found their basins unstable.", "search": {"about": "The potential tried hops of near atoms of either element into an empty site, and of two in a chain where one alone fell back. The defect had to stay within about 5 Å across, with at most three further misplaced atoms or empty sites. It sought no saddle over 7 eV. r²SCAN screened the likely hops by single points, and refined the lowest routes by climbing-image elastic bands.", "on the potential": {"forms": 19, "elastic bands": 52}, "in r²SCAN": {"single points": 6, "relaxations": 3, "elastic bands": 2}}, "effective formation energy of its lowest form, eV": {"r²SCAN": 1.49, "PBEsol": 1.47, "RPBE": 1.3, "spread": "0.18 eV, or 13% of their mean size"}, "supercell": [[-11.474, 0.0, 0.0], [0.0, 11.474, 0.0], [5.737, -5.737, -12.8422]], "perfect crystal, in r²SCAN": {"Al": {"mean Bader charge": -0.3, "mean Bader volume": 16.83}, "Ti": {"mean Bader charge": 0.89, "mean Bader volume": 12.22}}, "forms, with energies over each method's lowest": [{"form": 1, "energy, eV": {"r²SCAN": 0.0, "PBEsol": 0.0, "RPBE": 0.0}, "in r²SCAN": {"parts": [{"part": "Ti vacancy", "neighbours": {"Al": "4 at 2.55, 8 at 2.91"}, "neighbours in the perfect cell": {"Al": "4 at 2.70, 8 at 2.87"}, "neighbours' mean Bader charges": {"Al": -0.29}}], "structure": {"elements, in order": "Al81Ti26", "positions": [[-3.8245, 7.6491, -4.3097], [-3.8246, -1.8676, -6.4016], [-1.8667, 7.6492, -6.402], [0.0062, 7.6492, -4.2882], [0.003, -1.9033, -6.4291], [1.9123, 7.6496, -6.421], [-7.6554, 7.6491, -4.2882], [-7.6521, -1.9036, -6.4287], [-5.782, 7.6489, -6.402], [-5.7387, 9.5629, 0.0013], [-5.7342, 0.0025, -2.1405], [-3.8248, 9.5595, -2.1449], [-3.8245, 0.0052, -4.2881], [-3.8247, 1.9127, -6.4208], [-1.9041, 0.0029, -6.4289], [-1.9108, 9.5631, 0.0012], [-1.9153, 0.0023, -2.1403], [0.003, 9.5591, -2.1402], [-0.0015, -0.0016, -4.2819], [0.0014, 1.912, -6.4239], [1.9128, 0.0014, -6.424], [-9.5616, 9.556, 0.0077], [-9.5614, 0.0017, -2.1358], [-7.6519, 9.5587, -2.1403], [-7.6476, -0.0014, -4.2818], [-7.6504, 1.9127, -6.4241], [-5.7455, 0.0032, -6.4288], [-2.0178, 5.8441, -8.5627], [-1.8675, -3.8244, -10.7214], [0.003, 5.7287, -10.694], [-5.7311, 1.9124, 0.0075], [-5.7341, 3.822, -2.1404], [-3.8247, 1.9123, -2.1404], [-3.8245, 3.8192, -4.2882], [-3.824, 5.6912, -6.4026], [-1.9033, 3.8216, -6.4292], [1.9115, 5.7423, -8.5608], [1.9125, -3.8241, -10.7022], [3.8211, 5.7284, -10.6941], [-1.9183, 1.9122, 0.0075], [-1.9149, 3.8217, -2.1404], [0.0016, 1.9119, -2.1359], [-0.0017, 3.8257, -4.2819], [0.0026, 5.7283, -6.4294], [1.9122, 3.8232, -6.4238], [-5.6304, 5.8429, -8.5624], [-5.7826, -3.8246, -10.7209], [-3.8245, 5.6921, -10.721], [-9.5618, 1.9125, 0.0286], [-9.5619, 3.8225, -2.136], [-7.6507, 1.9125, -2.136], [-7.6475, 3.8258, -4.2821], [-7.6523, 5.7284, -6.4292], [-5.7457, 3.8223, -6.4293], [-2.019, -2.0178, -8.5609], [-1.9041, 0.0027, -10.6937], [0.0027, -1.9035, -10.6938], [-5.7385, 5.7355, 0.0012], [-5.7353, 7.6488, -2.1449], [-3.8242, 5.7386, -2.1449], [1.9131, -1.916, -8.562], [1.9126, 0.0015, -10.6991], [3.8223, -1.9035, -10.6936], [-1.9106, 5.7356, 0.0014], [-1.9137, 7.6493, -2.1447], [0.0028, 5.7395, -2.1403], [-5.631, -2.0184, -8.5602], [-5.7455, 0.003, -10.6934], [-3.825, -1.8672, -10.7202], [-9.5617, 5.7424, 0.0077], [-9.5616, 7.6492, -2.1403], [-7.6522, 5.7393, -2.1405], [-1.9165, 1.912, -8.5613], [-1.9035, 3.8217, -10.6941], [0.0011, 1.9121, -10.6989], [1.9124, 1.9121, -8.5615], [1.912, 3.8233, -10.6989], [3.8235, 1.9129, -10.699], [-5.7328, 1.9138, -8.5614], [-5.7457, 3.8223, -10.6938], [-3.8247, 1.9128, -10.7018], [-0.0034, -3.8231, -8.5617], [3.8281, -3.8248, -8.5615], [-5.7336, -1.916, -4.2926], [-3.8253, -0.0028, -8.5612], [-1.9155, -1.9162, -4.2926], [-0.0162, -0.0162, -8.5615], [1.9125, -1.9075, -4.276], [3.8413, -0.0156, -8.5615], [-7.6528, 0.0036, 0.0118], [-5.7413, 1.912, -4.2761], [-3.8235, 3.8284, -8.5615], [-3.8249, -0.005, -0.0048], [-1.9077, 1.9119, -4.2759], [-0.0161, 3.8408, -8.5615], [0.0034, 0.0036, 0.0121], [1.9124, 1.9121, -4.2747], [3.8401, 3.8416, -8.5615], [-7.6527, 3.8211, 0.0119], [-5.7335, 5.7404, -4.2932], [-3.8246, 3.8296, -0.0049], [-1.9155, 5.7404, -4.2928], [0.0035, 3.821, 0.0122], [1.9123, 5.7317, -4.276], [-7.6447, 7.6492, -0.0047], [-3.8248, 7.6493, -0.006], [-0.0046, 7.6494, -0.0046]]}}}, {"form": 2, "energy, eV": {"r²SCAN": 1.68, "PBEsol": 1.63, "RPBE": 1.58}, "in r²SCAN": {"parts": ["Ti vacancy", "Al on Ti's site", {"part": "Ti on Al's site", "site's multiplicity and symmetry": "2, 4/mmm"}], "the parts' distances from each other, from an antisite's lattice site": [3.82, 2.7, 2.7]}}, {"form": 3, "energy, eV": {"r²SCAN": 2.14, "PBEsol": 2.06, "RPBE": 1.99}, "in r²SCAN": {"parts": [{"part": "Al vacancy", "site's multiplicity and symmetry": "2, 4/mmm"}, "Al on Ti's site", "Al on Ti's site", {"part": "Ti on Al's site", "site's multiplicity and symmetry": "2, 4/mmm"}], "the parts' distances from each other, from an antisite's lattice site": [2.7, 2.7, 3.82, 3.82, 2.7, 2.7]}}], "hops, with energies likewise": [{"hop": 1, "from form": 2, "to form": 3, "moves": ["Al goes 2.06 Å along about ⟨1-10⟩, from Al's site to Ti's site"], "saddle, eV": {"r²SCAN": 2.19, "PBEsol": 2.04, "RPBE": 1.96}}, {"hop": 2, "from form": 1, "to form": 2, "moves": ["Al goes 2.67 Å along about ⟨1-10⟩, from Al's site to Ti's site", "Ti goes 2.53 Å along about ⟨110⟩, from Ti's site to Al's site"], "saddle, eV": {"r²SCAN": 2.87, "PBEsol": 2.72, "RPBE": 2.6}, "r²SCAN Vineyard prefactor from form 1, THz": 70.0}], "directions": {"in the basal plane": {"the hops in one period of r²SCAN's route, each in some orientation and sense": [2, 1, 1, 2], "limiting hop": {"r²SCAN": 2, "PBEsol": 2, "RPBE": 2}, "migration barrier, eV": {"r²SCAN": 2.87, "PBEsol": 2.72, "RPBE": 2.6, "spread": "0.27 eV, or 10% of their mean size"}, "activation energy, with its formation, eV": {"r²SCAN": 4.36, "PBEsol": 4.19, "RPBE": 3.9, "spread": "0.46 eV, or 11% of their mean size"}, "r²SCAN migration volume": 1.8, "rates": {"r²SCAN unstable mode, i THz": 3.6, "r²SCAN Vineyard prefactor from form 1, in the fixed cell, THz": 70.0, "prefactor with thermal expansion, as used, THz": 120.0, "log10 of the passages over one such saddle each way, per second, over the number of defects in the lowest form": {"100 °C": {"r²SCAN": -24.7, "PBEsol": -22.7, "RPBE": -21.0, "spread": 3.7}, "300 °C": {"r²SCAN": -11.2, "PBEsol": -9.9, "RPBE": -8.8, "spread": 2.4}, "400 °C": {"r²SCAN": -7.4, "PBEsol": -6.3, "RPBE": -5.4, "spread": 2.0}}}, "log10 of the defect's own diffusion coefficient at 300 °C, in cm²/s": {"r²SCAN": -26.0, "PBEsol": -24.7, "RPBE": -23.6}, "limiting saddle, in r²SCAN": {"moving atoms": [{"element": "Al", "off the straight line": 0.09, "neighbours": {"Al": "1 at 2.72, 1 at 2.73, 2 at 2.81, 1 at 2.88, 2 at 2.90, 2 at 3.01, 2 at 3.04", "Ti": "1 at 2.87"}, "Bader charge": 0.07, "Bader volume": 17.1}, {"element": "Ti", "off the straight line": 0.06, "neighbours": {"Al": "4 at 2.67, 3 at 2.88", "Ti": "1 at 3.04"}, "Bader charge": 0.78, "Bader volume": 15.0}], "structure": {"elements, in order": "Al81Ti26", "positions": [[-3.8338, 7.6423, -4.2818], [-3.828, -1.8647, -6.409], [-1.8987, 7.6676, -6.2777], [0.0115, 7.6404, -4.2354], [0.0002, -1.8896, -6.4117], [1.9301, 7.6378, -6.4072], [-7.6503, 7.6449, -4.2818], [-7.6496, -1.9091, -6.4419], [-5.766, 7.6359, -6.4138], [-5.7321, 9.5414, -0.0148], [-5.7321, -0.0086, -2.1511], [-3.8247, 9.549, -2.1457], [-3.824, 0.0015, -4.2867], [-3.8158, 1.9161, -6.431], [-1.9005, 0.0056, -6.4405], [-1.91, 9.5512, -0.0028], [-1.9126, -0.0059, -2.1424], [0.0034, 9.5527, -2.1377], [0.001, -0.0032, -4.2831], [0.0041, 1.9137, -6.4157], [1.9166, -0.0019, -6.4332], [-9.5598, 9.548, -0.0026], [-9.5628, -0.0068, -2.1423], [-7.6477, 9.5505, -2.1443], [-7.6469, -0.0129, -4.284], [-7.644, 1.9006, -6.4242], [-5.7348, 0.0025, -6.4343], [-3.6679, 7.4628, -8.5614], [-1.8988, -3.8061, -10.8453], [0.0575, 5.6769, -10.817], [-5.7255, 1.9034, -0.0453], [-5.7336, 3.8157, -2.143], [-3.8219, 1.9057, -2.1449], [-3.8228, 3.811, -4.2779], [-3.8241, 5.6769, -6.3981], [-1.8943, 3.8432, -6.4634], [1.8317, 5.8051, -8.5616], [1.93, -3.8362, -10.7156], [3.8147, 5.7203, -10.6861], [-1.9133, 1.9079, 0.0011], [-1.9106, 3.8135, -2.1364], [0.0004, 1.9023, -2.1367], [0.0049, 3.8045, -4.2662], [0.0574, 5.6769, -6.3061], [1.9338, 3.7906, -6.4134], [-5.7497, 5.7185, -8.5613], [-5.766, -3.838, -10.709], [-3.8241, 5.6769, -10.7246], [-9.5708, 1.9053, 0.0012], [-9.5617, 3.812, -2.1351], [-7.6497, 1.9026, -2.1455], [-7.647, 3.8142, -4.2779], [-7.6594, 5.7203, -6.4368], [-5.75, 3.8085, -6.429], [-1.8219, -2.0011, -8.5614], [-1.9004, 0.0055, -10.6824], [0.0002, -1.8898, -10.7111], [-5.736, 5.7338, 0.0024], [-5.7366, 7.6393, -2.1441], [-3.8257, 5.7302, -2.1383], [1.8305, -1.9949, -8.5613], [1.9166, -0.002, -10.6897], [3.8244, -1.9092, -10.6809], [-1.9099, 5.724, 0.0034], [-1.9127, 7.6396, -2.1352], [0.0049, 5.7284, -2.1296], [-5.6897, -1.9559, -8.5614], [-5.7349, 0.0025, -10.6886], [-3.8281, -1.8645, -10.7139], [-9.561, 5.7385, 0.0057], [-9.5589, 7.6428, -2.1358], [-7.6496, 5.7311, -2.1383], [-1.9032, 1.9385, -8.5614], [-1.8943, 3.8431, -10.6594], [0.0041, 1.9137, -10.7072], [1.9169, 1.9011, -8.5614], [1.9338, 3.7906, -10.7096], [3.8299, 1.9006, -10.6987], [-5.7269, 1.9107, -8.5616], [-5.7499, 3.8085, -10.6939], [-3.8158, 1.916, -10.6919], [-0.8865, -4.7298, -8.5617], [3.8201, -3.8341, -8.5614], [-5.7316, -1.9193, -4.2959], [-3.7939, -0.0107, -8.5614], [-1.9166, -1.9213, -4.2961], [0.0033, 0.0205, -8.5614], [1.9076, -1.9214, -4.2972], [3.8203, -0.0235, -8.5614], [-7.6546, -0.0106, -0.0028], [-5.7385, 1.9053, -4.2824], [-3.7959, 3.8688, -8.5614], [-3.8191, -0.0123, -0.0067], [-1.9098, 1.9089, -4.2767], [0.0219, 3.8452, -8.5614], [0.0023, -0.0049, 0.0121], [1.9213, 1.8987, -4.2678], [3.7967, 3.8227, -8.5614], [-7.6536, 3.8157, 0.0154], [-5.7348, 5.7321, -4.2928], [-3.8294, 3.8156, 0.0165], [-1.9177, 5.7264, -4.2778], [0.0054, 3.8177, 0.0152], [1.918, 5.7247, -4.274], [-7.6468, 7.6459, -0.004], [-3.8157, 7.6356, -0.0129], [-0.0015, 7.6423, 0.0017]]}}}, "along c": "The search found no route that advances without end."}, "for reference, copper's vacancy, calculated alike": {"migration barrier, eV": {"r²SCAN": 0.81, "PBEsol": 0.82, "RPBE": 0.69}, "activation energy, with its formation, eV": {"r²SCAN": 1.96, "PBEsol": 2.07, "RPBE": 1.68}}, "run_times": ["r²SCAN relaxation of the crystal, and its stresses in each functional, in our DFT code (4 atoms): 47 s on 16 vCPUs (AMD EPYC).", "r²SCAN relaxation in our DFT code, 3 runs (107 to 108 atoms): 7 to 47 s each on 16 vCPUs (AMD EPYC).", "r²SCAN single point, with a search for lower electronic states, in our DFT code (108 atoms): 166 s on 16 vCPUs (AMD EPYC).", "PBEsol single point, with a search for lower electronic states, in our DFT code, 6 runs (107 to 108 atoms): 12 to 22 s each on one H200.", "RPBE single point, with a search for lower electronic states, in our DFT code, 6 runs (107 to 108 atoms): 12 to 17 s each on one H200.", "r²SCAN vibrations in our DFT code, 4 runs (107 to 108 atoms): 11 to 213 s each on one H200.", "search for forms and paths on a learned potential (107 atoms): 438 s on 16 vCPUs (Intel Xeon).", "r²SCAN single points on proposed structures in our DFT code (107 atoms): 117 s on 16 vCPUs (AMD EPYC).", "r²SCAN relaxation in our DFT code (107 atoms): 10 s on one H200.", "r²SCAN climbing-image elastic band in our DFT code, 2 runs (107 atoms): 236 to 282 s each on 16 vCPUs (AMD EPYC).", "r²SCAN single point, with a search for lower electronic states, in our DFT code, 5 runs (107 atoms): 16 to 20 s each on one H200."]}